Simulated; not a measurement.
{"series": "Ordered monolayers: R = benzyl; bare Ni(111); 4.81 molecules per nm²", "what_changes": "the head", "about": "These values are gathered from the members' own records, and the series may have further members that aren't given here. A pair of members is compared in the methods that have both. The methods disagree on it if two put it in opposite orders, each by more than any stated margin, and it's otherwise too close to tell if one is within that margin. Signs are counted likewise. A percentage is null where the mean size is within the margin. Agreement between methods doesn't show that they're right.", "quantities": [{"quantity": "the energy of the equation, per molecule, in eV", "methods_and_checks": ["Plane-wave PAW DFT in VASP 6.6.1, at 0 K with no vibrations. rev-vdW-DF2 relaxed the structures, and r²SCAN+rVV10, optB88-vdW and BEEF-vdW are single points on those. These calculations missed our marks against measured monolayers, as their changes of work function are off by 69 to 87%, mostly too negative, and their energies are unchecked. A second, harder search of 55 random layers found a packing over 0.1 eV lower for 3 of them, by up to 0.3 eV (16%). It moved their changes of work function, which depend strongly on the packing, by about 0.14 eV (12%) on average, and by up to 1.6 eV."], "members": [{"member": "R–COOH → RCOO* + ½ H₂", "rev-vdW-DF2": -1.21, "r²SCAN+rVV10": -1.58, "optB88-vdW": -1.5, "BEEF-vdW": -0.7}, {"member": "R–PO(OH)₂ → RPO₃H* + ½ H₂", "rev-vdW-DF2": -1.74, "r²SCAN+rVV10": -2.17, "optB88-vdW": -2.06, "BEEF-vdW": -1.1}], "agreement": {"margin": 0.1, "all methods": {"on_each_member's_sign": {"agree": 2, "disagree": 0}, "on_each_pair's_order": {"agree": 1, "disagree": 0}}, "r²SCAN+rVV10 against rev-vdW-DF2": {"on_each_member's_sign": {"agree": 2, "disagree": 0}, "on_each_pair's_order": {"agree": 1, "disagree": 0}, "mean_difference": -0.4, "mean_absolute_difference_as_percent_of_the_mean_size": 27.1, "mean_absolute_difference_in_changes_between_members_as_percent_of_their_mean_size": 11.3}, "optB88-vdW against rev-vdW-DF2": {"on_each_member's_sign": {"agree": 2, "disagree": 0}, "on_each_pair's_order": {"agree": 1, "disagree": 0}, "mean_difference": -0.305, "mean_absolute_difference_as_percent_of_the_mean_size": 20.7, "mean_absolute_difference_in_changes_between_members_as_percent_of_their_mean_size": 5.7}, "BEEF-vdW against rev-vdW-DF2": {"on_each_member's_sign": {"agree": 2, "disagree": 0}, "on_each_pair's_order": {"agree": 1, "disagree": 0}, "mean_difference": 0.575, "mean_absolute_difference_as_percent_of_the_mean_size": 39.0, "mean_absolute_difference_in_changes_between_members_as_percent_of_their_mean_size": 24.5}}}, {"quantity": "the change of work function, in eV", "methods_and_checks": ["Plane-wave PAW DFT in VASP 6.6.1, at 0 K with no vibrations. rev-vdW-DF2 relaxed the structures, and r²SCAN+rVV10, optB88-vdW and BEEF-vdW are single points on those. These calculations missed our marks against measured monolayers, as their changes of work function are off by 69 to 87%, mostly too negative, and their energies are unchecked. A second, harder search of 55 random layers found a packing over 0.1 eV lower for 3 of them, by up to 0.3 eV (16%). It moved their changes of work function, which depend strongly on the packing, by about 0.14 eV (12%) on average, and by up to 1.6 eV."], "members": [{"member": "R–COOH → RCOO* + ½ H₂", "rev-vdW-DF2": -1.3, "r²SCAN+rVV10": -1.19, "optB88-vdW": -1.25, "BEEF-vdW": -1.1}, {"member": "R–PO(OH)₂ → RPO₃H* + ½ H₂", "rev-vdW-DF2": -1.08, "r²SCAN+rVV10": -0.97, "optB88-vdW": -1.02, "BEEF-vdW": -0.9}], "agreement": {"margin": 0.3, "all methods": {"on_each_member's_sign": {"agree": 2, "disagree": 0}, "on_each_pair's_order": {"agree": 0, "disagree": 0, "too_close_to_tell": 1}}, "r²SCAN+rVV10 against rev-vdW-DF2": {"on_each_member's_sign": {"agree": 2, "disagree": 0}, "on_each_pair's_order": {"agree": 0, "disagree": 0, "too_close_to_tell": 1}, "mean_difference": 0.11, "mean_absolute_difference_as_percent_of_the_mean_size": 9.2, "mean_absolute_difference_in_changes_between_members_as_percent_of_their_mean_size": null}, "optB88-vdW against rev-vdW-DF2": {"on_each_member's_sign": {"agree": 2, "disagree": 0}, "on_each_pair's_order": {"agree": 0, "disagree": 0, "too_close_to_tell": 1}, "mean_difference": 0.055, "mean_absolute_difference_as_percent_of_the_mean_size": 4.6, "mean_absolute_difference_in_changes_between_members_as_percent_of_their_mean_size": null}, "BEEF-vdW against rev-vdW-DF2": {"on_each_member's_sign": {"agree": 2, "disagree": 0}, "on_each_pair's_order": {"agree": 0, "disagree": 0, "too_close_to_tell": 1}, "mean_difference": 0.19, "mean_absolute_difference_as_percent_of_the_mean_size": 16.0, "mean_absolute_difference_in_changes_between_members_as_percent_of_their_mean_size": null}}}]}